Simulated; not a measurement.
{"formula": "Na3Ac2(BO3)3", "space_group": "Amm2", "property": "Bader charges", "method": {"name": "r²SCAN, with Bader's analysis of the density", "program": "our DFT code", "known_error": "In our tests on over 100 crystals, our DFT code's and VASP's mean charges of an element differed by 0.01 e in the median, and by about 0.3 e at most, in perchlorates, where our DFT code's match a calculation with all the electrons."}, "notes": ["A Bader charge is not an oxidation state: in a salt it's usually smaller, and in an alloy it also counts how the atoms share the space.", "Our own script averages the atoms' charges, and gives any maximum of the density on a bond between two like atoms of a non-metal or metalloid to those atoms.", "The values leave out spin–orbit coupling.", "The remaining notes are on the crystal's structure and ground state.", "The gap in r²SCAN is typically 20 to 30% too narrow, by our tests."], "structure": {"cell": {"a": 5.209, "b": 11.56, "c": 7.604}, "sites": [["Na", "2a", 0, 0, 0], ["Na", "2a", 0, 0, 0.4025], ["Na", "2b", 0.5, 0, 0.6377], ["Ac", "4e", 0.5, 0.2136, 0.254], ["B", "2b", 0.5, 0, 0.0187], ["B", "4d", 0, 0.2102, 0.5749], ["O", "2b", 0.5, 0, 0.2019], ["O", "4d", 0, 0.1819, 0.1559], ["O", "4e", 0.5, 0.1029, 0.931], ["O", "8f", 0.2304, 0.1555, 0.5394]], "relaxed_in": "r²SCAN", "starting_structure": "a guess, made by putting other elements into another crystal's structure, and relaxing or resizing it with learned potentials"}, "values": {"mean_charges_e": {"Na": 0.89, "Ac": 2.35, "B": 2.38, "O": -1.61}, "mean_basin_volumes_Å3": {"Na": 9.2, "Ac": 20.5, "B": 1.7, "O": 17.0}}, "ground_state": {"method": "r²SCAN", "program": "our DFT code", "energy_above_hull_meV_per_atom": 6, "magnetic_order": "none"}, "run_times": {"this_property": ["Our DFT code, r²SCAN single point with Bader charges (17 atoms, 192 k-points): 29 s on 4 vCPUs (AMD EPYC)."]}}